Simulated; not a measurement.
{"series": "Ordered monolayers: R–PO(OH)₂ → RPO₃H* + H*; bare MgO(100); 3.79 molecules per nm²", "what_changes": "the tail", "about": "These values are gathered from the members' own records, and the series may have further members that aren't given here. A pair of members is compared in the methods that have both. The methods disagree on it if two put it in opposite orders, each by more than any stated margin, and it's otherwise too close to tell if one is within that margin. Signs are counted likewise. A percentage is null where the mean size is within the margin. Agreement between methods doesn't show that they're right.", "quantities": [{"quantity": "the energy of the equation, per molecule, in eV", "methods_and_checks": ["Plane-wave PAW DFT in VASP 6.6.1, at 0 K with no vibrations. rev-vdW-DF2 relaxed the structures, and r²SCAN+rVV10, optB88-vdW and BEEF-vdW are single points on those. These calculations missed our marks against measured monolayers, as their changes of work function are off by 69 to 87%, mostly too negative, and their energies are unchecked. A second, harder search of 55 random layers found a packing over 0.1 eV lower for 3 of them, by up to 0.3 eV (16%). It moved their changes of work function, which depend strongly on the packing, by about 0.14 eV (12%) on average, and by up to 1.6 eV."], "members": [{"member": "R = butyl", "rev-vdW-DF2": -2.43, "r²SCAN+rVV10": -2.73, "optB88-vdW": -2.71, "BEEF-vdW": -1.94}, {"member": "R = phenyl", "note": "Protons moved as it relaxed. In each cell the molecules have given 3 to the face, where by the equation they give 2. The values are of the relaxed structure. The molecules have pulled 1 Mg a cell out of the face, so they may go on to etch it.", "rev-vdW-DF2": -2.82, "r²SCAN+rVV10": -3.12, "optB88-vdW": -3.13, "BEEF-vdW": -2.51}, {"member": "R = octyl", "rev-vdW-DF2": -2.78, "r²SCAN+rVV10": -3.08, "optB88-vdW": -3.2, "BEEF-vdW": -2.22}, {"member": "R = 1H,1H,2H,2H-perfluorodecyl", "note": "Protons moved as it relaxed. In each cell the molecules have given 3 to the face, where by the equation they give 2. The values are of the relaxed structure. The molecules have pulled 1 Mg a cell out of the face, so they may go on to etch it.", "rev-vdW-DF2": -3.1, "r²SCAN+rVV10": -3.55, "optB88-vdW": -3.79, "BEEF-vdW": -3.06}, {"member": "R = dodecyl", "rev-vdW-DF2": -3.13, "r²SCAN+rVV10": -3.42, "optB88-vdW": -3.69, "BEEF-vdW": -2.53}], "agreement": {"margin": 0.1, "all methods": {"on_each_member's_sign": {"agree": 5, "disagree": 0}, "on_each_pair's_order": {"agree": 7, "disagree": 0, "too_close_to_tell": 3}}, "r²SCAN+rVV10 against rev-vdW-DF2": {"on_each_member's_sign": {"agree": 5, "disagree": 0}, "on_each_pair's_order": {"agree": 8, "disagree": 0, "too_close_to_tell": 2}, "mean_difference": -0.328, "mean_absolute_difference_as_percent_of_the_mean_size": 11.5, "mean_absolute_difference_in_changes_between_members_as_percent_of_their_mean_size": 18.6}, "optB88-vdW against rev-vdW-DF2": {"on_each_member's_sign": {"agree": 5, "disagree": 0}, "on_each_pair's_order": {"agree": 8, "disagree": 0, "too_close_to_tell": 2}, "mean_difference": -0.452, "mean_absolute_difference_as_percent_of_the_mean_size": 15.8, "mean_absolute_difference_in_changes_between_members_as_percent_of_their_mean_size": 62.2}, "BEEF-vdW against rev-vdW-DF2": {"on_each_member's_sign": {"agree": 5, "disagree": 0}, "on_each_pair's_order": {"agree": 7, "disagree": 0, "too_close_to_tell": 3}, "mean_difference": 0.4, "mean_absolute_difference_as_percent_of_the_mean_size": 14.0, "mean_absolute_difference_in_changes_between_members_as_percent_of_their_mean_size": 79.7}}}, {"quantity": "the change of work function, in eV", "methods_and_checks": ["Plane-wave PAW DFT in VASP 6.6.1, at 0 K with no vibrations. rev-vdW-DF2 relaxed the structures, and r²SCAN+rVV10, optB88-vdW and BEEF-vdW are single points on those. These calculations missed our marks against measured monolayers, as their changes of work function are off by 69 to 87%, mostly too negative, and their energies are unchecked. A second, harder search of 55 random layers found a packing over 0.1 eV lower for 3 of them, by up to 0.3 eV (16%). It moved their changes of work function, which depend strongly on the packing, by about 0.14 eV (12%) on average, and by up to 1.6 eV."], "members": [{"member": "R = butyl", "rev-vdW-DF2": 1.0, "r²SCAN+rVV10": 1.12, "optB88-vdW": 1.01, "BEEF-vdW": 1.11}, {"member": "R = phenyl", "note": "Protons moved as it relaxed. In each cell the molecules have given 3 to the face, where by the equation they give 2. The values are of the relaxed structure. The molecules have pulled 1 Mg a cell out of the face, so they may go on to etch it.", "rev-vdW-DF2": -0.69, "r²SCAN+rVV10": -0.63, "optB88-vdW": -0.7, "BEEF-vdW": -0.61}, {"member": "R = octyl", "rev-vdW-DF2": 0.98, "r²SCAN+rVV10": 1.1, "optB88-vdW": 1.0, "BEEF-vdW": 1.09}, {"member": "R = 1H,1H,2H,2H-perfluorodecyl", "note": "Protons moved as it relaxed. In each cell the molecules have given 3 to the face, where by the equation they give 2. The values are of the relaxed structure. The molecules have pulled 1 Mg a cell out of the face, so they may go on to etch it.", "rev-vdW-DF2": 1.59, "r²SCAN+rVV10": 1.69, "optB88-vdW": 1.61, "BEEF-vdW": 1.69}, {"member": "R = dodecyl", "rev-vdW-DF2": 0.97, "r²SCAN+rVV10": 1.09, "optB88-vdW": 0.98, "BEEF-vdW": 1.08}], "agreement": {"margin": 0.3, "all methods": {"on_each_member's_sign": {"agree": 5, "disagree": 0}, "on_each_pair's_order": {"agree": 7, "disagree": 0, "too_close_to_tell": 3}}, "r²SCAN+rVV10 against rev-vdW-DF2": {"on_each_member's_sign": {"agree": 5, "disagree": 0}, "on_each_pair's_order": {"agree": 7, "disagree": 0, "too_close_to_tell": 3}, "mean_difference": 0.104, "mean_absolute_difference_as_percent_of_the_mean_size": 9.9, "mean_absolute_difference_in_changes_between_members_as_percent_of_their_mean_size": 3.1}, "optB88-vdW against rev-vdW-DF2": {"on_each_member's_sign": {"agree": 5, "disagree": 0}, "on_each_pair's_order": {"agree": 7, "disagree": 0, "too_close_to_tell": 3}, "mean_difference": 0.01, "mean_absolute_difference_as_percent_of_the_mean_size": 1.3, "mean_absolute_difference_in_changes_between_members_as_percent_of_their_mean_size": 1.5}, "BEEF-vdW against rev-vdW-DF2": {"on_each_member's_sign": {"agree": 5, "disagree": 0}, "on_each_pair's_order": {"agree": 7, "disagree": 0, "too_close_to_tell": 3}, "mean_difference": 0.102, "mean_absolute_difference_as_percent_of_the_mean_size": 9.8, "mean_absolute_difference_in_changes_between_members_as_percent_of_their_mean_size": 1.5}}}]}